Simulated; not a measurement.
{"formula": "Fr3KSe2", "space_group": "P-4m2", "property": "band gap", "method": {"name": "HSE06, without phonons or spin–orbit coupling, but for the values that name the coupling", "program": "dft", "known_error": "In our tests on 150 semiconductors to which it gave 1 to 4 eV, HSE06 missed the measured gap by 0.3 eV on average, and was up to about 1 eV too narrow in ionic ones."}, "notes": ["The change that spin–orbit coupling makes to the gap is from HSE06 made self-consistent with it.", "The remaining notes are on the crystal's structure and ground state.", "Nearly all the compounds of Fr from which the hull is built are copies of like elements' compounds, so a missing competing phase is likelier than usual."], "values": {"band_gap_eV": 2.07, "gap_type": "indirect", "valence_top_at": "M", "conduction_bottom_at": "Γ", "least_direct_gap_eV": 2.21, "least_direct_gap_at": "Γ", "band_gap_with_spin_orbit_eV": 2.04, "least_direct_gap_with_spin_orbit_eV": 2.17}, "structure": {"cell": {"a": 5.897, "c": 8.327}, "sites": [["Fr", "1a", 0, 0, 0], ["Fr", "1b", 0.5, 0.5, 0], ["Fr", "1c", 0.5, 0.5, 0.5], ["K", "1d", 0, 0, 0.5], ["Se", "2g", 0, 0.5, 0.2625]], "relaxed_in": "r²SCAN+rVV10", "starting_structure": "a guess, made by putting other elements into another crystal's structure, with its cell estimated from like compounds, by learned potentials and a fit to DFT's volumes"}, "ground_state": {"method": "r²SCAN+rVV10", "program": "dft", "energy_above_hull_meV_per_atom": 69, "band_gap_eV": 1.49, "band_gap_with_spin_orbit_eV": 1.48, "magnetic_order": "none"}, "run_times": {"this_property": ["HSE06 single point (6 atoms, 64 k-points): 26 s on 16 vCPUs (Intel Xeon).", "HSE06 single point with band energies (6 atoms, 18 k-points, bands at 1 k-point): 10 s on 16 vCPUs (Intel Xeon).", "HSE06+SOC single point with band energies (6 atoms, 18 k-points, bands at 1 k-point): 6.0 min on 32 vCPUs (Intel Xeon).", "Together these used 3.4 vCPU-hours."]}}